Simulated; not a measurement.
{"formula": "MgCu2Al", "space_group": "P6_3/mmc", "property": "plasma frequency and Fermi velocity", "method": {"name": "r²SCAN", "program": "The DFT code and BoltzTraP2 26.3.1", "known_error": "In our tests on 28 metals, its plasma frequencies missed the measured ones by 13% in the median and were mostly too high, most of all in the magnets Fe and FeSn, at 1.7 and 2.6 times the measured."}, "notes": ["BoltzTraP2 interpolated the bands from 864 irreducible k-points. The sums over the Fermi surface are at 300 K, without spin–orbit coupling. The plasma frequency is Drude's, unscreened. All electrons are taken to have one mean free path λ, which isn't calculated. Correlations that make electrons heavier are left out."], "caution": "The crystal's structure or ground state is in some doubt; see the notes after the results.", "structure": {"cell": {"a": 4.154, "c": 7.872}, "sites": [["Mg", "2c", "1/3", "2/3", 0.25], ["Cu", "4f", "1/3", "2/3", 0.5824], ["Al", "2a", 0, 0, 0]], "relaxed_in": "r²SCAN", "starting_structure": "a guess, made by putting other elements into a known structure and scaling its cell"}, "values": {"plasma_frequency_eV": 7.19, "rms_fermi_velocity_1e5_m_per_s": 10.9, "resistivity_times_mean_free_path_1e-16_ohm_m2": 10.6, "lowest_plasma_frequency_eV": 5.91, "highest_plasma_frequency_eV": 7.75, "resistivity_times_mean_free_path_along_best_axis_1e-16_ohm_m2": 9.25, "resistivity_times_mean_free_path_along_worst_axis_1e-16_ohm_m2": 15.0}, "ground_state": {"method": "r²SCAN", "program": "dft", "energy_above_hull_meV_per_atom": 46, "magnetic_order": "none"}, "notes_on_the_results": {"notes": ["The plasma frequency is 7.75 eV in the ab plane and 5.91 along c, with a root mean square of 7.19. On their own k-mesh, these sums have 0.25 states per eV and atom at the Fermi level.", "The resistivity times λ is 9.25 × 10⁻¹⁶ Ω m² in the ab plane and 15.0 along c, with a harmonic mean of 10.6.", "The remaining notes are on the crystal's structure and ground state.", "The crystal's relaxation moved far from the starting structure."]}, "run_times": {"this_property": ["r²SCAN single point with band energies, 2 runs (8 atoms, 500 k-points): 10 s (bands at 64 k-points) and 23 s (bands at 150 k-points) on 4 vCPUs.", "r²SCAN single point with band energies, 5 runs (8 atoms, 500 k-points): from 5 s (bands at 320 k-points) to 20 s (bands at 864 k-points) on 16 vCPUs, summing to 65 s.", "BoltzTraP2, band interpolation and Boltzmann transport, 4 runs (8 atoms, 6 bands): from 10 s (150 irreducible k-points) to 15 s (864 irreducible k-points) on 4 vCPUs (AMD EPYC), summing to 51 s.", "Together these used 23 vCPU-minutes."]}}